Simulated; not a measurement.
{"series": "added HX (0.8 per nm², or 1/6 for each (1×1) cell of the unreconstructed face), on hydroxylated rutile SnO₂(110), with 4.7 terminal OH and 4.7 bridging OH per nm²", "what_changes": "the halogen X", "about": "These values are gathered from the members' own records, and the series may have further members that aren't given here. A pair of members is compared in the methods that have both. The methods disagree on it if two put it in opposite orders, each by more than any stated margin, and it's otherwise too close to tell if one is within that margin. Signs are counted likewise. A percentage is null where the mean size is within the margin. Agreement between methods doesn't show that they're right.", "quantities": [{"quantity": "the mean energy of HX(g) → HX(surface, split or whole), in eV", "methods_and_checks": ["r²SCAN+rVV10, on the lowest structures that a search on learned potentials and DFT's relaxations found. A mean or a change counts from the starting surface. RPBE, rev-vdW-DF2 and HSE06 are single points on the r²SCAN+rVV10 structures and lattice, and of those only rev-vdW-DF2 has dispersion. The cell keeps the untreated lattice, so a modified layer can be strained. Energies have no zero-point, thermal or spin–orbit terms, and none is a barrier. These values haven't been checked against measurements."], "members": [{"member": "F", "note": "The added atoms lie on the surface, and break none of its back bonds. Still whole: 0 of the 1 HF. Formed, and still on the surface: 1 H₂O.", "r²SCAN+rVV10": -0.94, "RPBE": -0.58, "rev-vdW-DF2": -0.79, "HSE06": -0.8}, {"member": "Cl", "note": "The added atoms lie on the surface, and break none of its back bonds. Still whole: 0 of the 1 HCl. Formed, and still on the surface: 2 H₂O (1 bonded to an atom of the surface).", "r²SCAN+rVV10": -1.06, "RPBE": -0.62, "rev-vdW-DF2": -0.95, "HSE06": -0.91}], "agreement": {"margin": 0.03, "all methods": {"on_each_member's_sign": {"agree": 2, "disagree": 0}, "on_each_pair's_order": {"agree": 1, "disagree": 0}}, "RPBE against r²SCAN+rVV10": {"on_each_member's_sign": {"agree": 2, "disagree": 0}, "on_each_pair's_order": {"agree": 1, "disagree": 0}, "mean_difference": 0.4, "mean_absolute_difference_as_percent_of_the_mean_size": 40.0, "mean_absolute_difference_in_changes_between_members_as_percent_of_their_mean_size": 66.7}, "rev-vdW-DF2 against r²SCAN+rVV10": {"on_each_member's_sign": {"agree": 2, "disagree": 0}, "on_each_pair's_order": {"agree": 1, "disagree": 0}, "mean_difference": 0.13, "mean_absolute_difference_as_percent_of_the_mean_size": 13.0, "mean_absolute_difference_in_changes_between_members_as_percent_of_their_mean_size": 33.3}, "HSE06 against r²SCAN+rVV10": {"on_each_member's_sign": {"agree": 2, "disagree": 0}, "on_each_pair's_order": {"agree": 1, "disagree": 0}, "mean_difference": 0.145, "mean_absolute_difference_as_percent_of_the_mean_size": 14.5, "mean_absolute_difference_in_changes_between_members_as_percent_of_their_mean_size": 8.3}}}, {"quantity": "the rise of the vacuum level over the slab's inside, in eV", "methods_and_checks": ["r²SCAN+rVV10, on the lowest structures that a search on learned potentials and DFT's relaxations found. A mean or a change counts from the starting surface. RPBE, rev-vdW-DF2 and HSE06 are single points on the r²SCAN+rVV10 structures and lattice, and of those only rev-vdW-DF2 has dispersion. The cell keeps the untreated lattice, so a modified layer can be strained. Energies have no zero-point, thermal or spin–orbit terms, and none is a barrier. These values haven't been checked against measurements."], "members": [{"member": "F", "r²SCAN+rVV10": 0.09, "RPBE": 0.09, "rev-vdW-DF2": 0.1, "HSE06": 0.1}, {"member": "Cl", "r²SCAN+rVV10": 0.03, "RPBE": 0.03, "rev-vdW-DF2": 0.03, "HSE06": 0.03}], "agreement": {"margin": 0.03, "all methods": {"on_each_member's_sign": {"agree": 1, "disagree": 0, "too_close_to_tell": 1}, "on_each_pair's_order": {"agree": 1, "disagree": 0}}, "RPBE against r²SCAN+rVV10": {"on_each_member's_sign": {"agree": 1, "disagree": 0, "too_close_to_tell": 1}, "on_each_pair's_order": {"agree": 1, "disagree": 0}, "mean_difference": 0.0, "mean_absolute_difference_as_percent_of_the_mean_size": 0.0, "mean_absolute_difference_in_changes_between_members_as_percent_of_their_mean_size": 0.0}, "rev-vdW-DF2 against r²SCAN+rVV10": {"on_each_member's_sign": {"agree": 1, "disagree": 0, "too_close_to_tell": 1}, "on_each_pair's_order": {"agree": 1, "disagree": 0}, "mean_difference": 0.005, "mean_absolute_difference_as_percent_of_the_mean_size": 8.3, "mean_absolute_difference_in_changes_between_members_as_percent_of_their_mean_size": 16.7}, "HSE06 against r²SCAN+rVV10": {"on_each_member's_sign": {"agree": 1, "disagree": 0, "too_close_to_tell": 1}, "on_each_pair's_order": {"agree": 1, "disagree": 0}, "mean_difference": 0.005, "mean_absolute_difference_as_percent_of_the_mean_size": 8.3, "mean_absolute_difference_in_changes_between_members_as_percent_of_their_mean_size": 16.7}}}, {"quantity": "the energy to take off H₂O(g), in eV", "methods_and_checks": ["r²SCAN+rVV10. Each value is one local removal from the lowest structure that a search found, with ligands from within 5 Å. What stays behind was only relaxed, so a value is an upper bound, and can jump by several eV between members with the atom that was within reach and how well its hole heals. All the methods share those structures, so their agreement doesn't make such a jump a trend in etching. None has been checked against a measurement. RPBE, rev-vdW-DF2 and HSE06 are single points on the r²SCAN+rVV10 structures and lattice, and of those only rev-vdW-DF2 has dispersion. The cell keeps the untreated lattice, so a modified layer can be strained. Energies have no zero-point, thermal or spin–orbit terms, and none is a barrier."], "members": [{"member": "F", "note": "Bonds cut: none. It had 2 of its 2 ligands already.", "r²SCAN+rVV10": 0.71, "RPBE": 0.27, "rev-vdW-DF2": 0.59, "HSE06": 0.54}, {"member": "Cl", "note": "Bonds cut: 2 O–H. It had 2 of its 2 ligands, but by the net change it left 1 of those behind, and took 1 from other atoms.", "r²SCAN+rVV10": 0.67, "RPBE": 0.32, "rev-vdW-DF2": 0.6, "HSE06": 0.52}], "agreement": {"margin": 0.03, "all methods": {"on_each_member's_sign": {"agree": 2, "disagree": 0}, "on_each_pair's_order": {"agree": 0, "disagree": 1}}, "RPBE against r²SCAN+rVV10": {"on_each_member's_sign": {"agree": 2, "disagree": 0}, "on_each_pair's_order": {"agree": 0, "disagree": 1}, "mean_difference": -0.395, "mean_absolute_difference_as_percent_of_the_mean_size": 57.2, "mean_absolute_difference_in_changes_between_members_as_percent_of_their_mean_size": 225.0}, "rev-vdW-DF2 against r²SCAN+rVV10": {"on_each_member's_sign": {"agree": 2, "disagree": 0}, "on_each_pair's_order": {"agree": 0, "disagree": 0, "too_close_to_tell": 1}, "mean_difference": -0.095, "mean_absolute_difference_as_percent_of_the_mean_size": 13.8, "mean_absolute_difference_in_changes_between_members_as_percent_of_their_mean_size": 125.0}, "HSE06 against r²SCAN+rVV10": {"on_each_member's_sign": {"agree": 2, "disagree": 0}, "on_each_pair's_order": {"agree": 0, "disagree": 0, "too_close_to_tell": 1}, "mean_difference": -0.16, "mean_absolute_difference_as_percent_of_the_mean_size": 23.2, "mean_absolute_difference_in_changes_between_members_as_percent_of_their_mean_size": 50.0}}}]}